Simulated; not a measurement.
{"title": "Diffusion of Li through Ni₂Si, as an interstitial", "series": ["Guests in Ni₂Si, between the sites", "Li in silicides, between the sites"], "method": "Plane-wave PAW DFT in our DFT code, in a neutral periodic cell of the ideal crystal, of fixed size, at 0 K, with no zero-point energy or spin–orbit coupling. The learned potential PET-OMat-S 1.0 proposed starting structures, and gives none of the values. r²SCAN relaxed them with quicker settings: a 2×2×2 k-mesh, a smearing of 0.2 eV, coarser grids, larger cores for a host's late metals, and plane waves that fade out around 390 eV. r²SCAN's energies are single points at those structures, on a 7×7×6 mesh (interpolated from a coarser one) with that cutoff at 510 eV and a search for lower electronic and magnetic states, and are extrapolated from a smearing of 0.1 eV to none. PBEsol, RPBE and optB86b-vdW gave single points on the coarse mesh, with spin only where r²SCAN has moments and with those structures stretched to each one's own lattice, and take r²SCAN's correction for the mesh.", "search": "The potential found 22 forms and tried 77 paths between them. r²SCAN then made 20 relaxations, screened the saddles that could matter by single points, and made 9 climbing-image elastic bands, from bent starts. No saddle's vibrations were calculated. The search lets the guest push out a host atom that stays near, but adds no other defect to the ideal crystal. This is diffusion through the perfect lattice, while in a real film grain boundaries are often much faster.", "definitions": "The migration barrier is the highest saddle of the lowest path found on which the guest can travel without end, over the defect's lowest form. The highest saddle over the guest's own element is the solution energy plus the barrier. The guest comes from body-centred cubic Li. A relaxation volume is by how much the defect would swell the crystal at a fixed shape (which the bulk modulus also assumes), and directions are on the conventional cell's three axes.", "known_errors": "Interstitials' barriers in compounds haven't been checked against measurements. In tests, a final mesh 1.6 times as dense moved 9 barriers by 0.01 eV on average (0.4% of their size, and 0.03 eV at most), and 21 vacancies' formation energies by 0.03 eV on average (1.4% of their size, and 0.13 eV at most). Cells of twice the size moved 14 barriers by 0.09 eV on average (3.0% of their size, and 0.39 eV at most), and 12 vacancies' formation energies by 0.07 eV on average (2.3% of their size, and 0.29 eV at most). VASP in our DFT code's place moved 7 barriers by 0.01 eV on average (0.3% of their size, and 0.02 eV at most), and 4 vacancies' formation energies by 0.01 eV on average (0.3% of their size, and 0.02 eV at most). The search can miss a lower path or form. Of 53 routes that a test searched again, twice as hard and with other potentials, 4 ended with a saddle or a resting form over 0.1 eV lower, and 2 with one that much higher, by up to 23% of the barrier. ", "host": {"name": "Ni₂Si", "structure": "Co₂Si type", "space_group": "Pnma (62)", "r²SCAN lattice constants, Å": [4.93, 3.698, 7.01], "r²SCAN bulk modulus, GPa": 219, "supercell": "96 sites, at least 10.19 Å from their images", "formation energy, eV per atom": {"r²SCAN": -0.53, "PBEsol": -0.62, "RPBE": -0.51, "optB86b-vdW": -0.54}, "r²SCAN mean Bader charges, e": {"Ni": -0.28, "Si": 0.56}, "r²SCAN chemical potentials, in eV from the pure elements'": {"Ni-rich": {"Ni": 0.0, "Si": -1.58}, "Si-rich": {"Ni": -0.79, "Si": 0.0}}}, "values": {"migration barrier, eV": {"r²SCAN": 0.68, "PBEsol": 0.66, "RPBE": 0.57, "optB86b-vdW": 0.61}, "solution energy, eV": {"r²SCAN": 2.77, "PBEsol": 2.79, "RPBE": 2.5, "optB86b-vdW": 2.56}, "highest saddle over the guest's own element, eV": {"r²SCAN": 3.44, "PBEsol": 3.45, "RPBE": 3.07, "optB86b-vdW": 3.18}, "directions": "That barrier is for travel along [0 1 0] or any equivalent.", "migration barrier within the (1 0 0) plane or any equivalent, eV": {"r²SCAN": 0.92, "PBEsol": 0.86, "RPBE": 0.81, "optB86b-vdW": 0.83}, "migration barrier in all three dimensions, eV": {"r²SCAN": 1.11, "PBEsol": 1.05, "RPBE": 1.02, "optB86b-vdW": 1.02}, "agreement": "r²SCAN, PBEsol, RPBE and optB86b-vdW put the migration barrier from 0.57 to 0.68 eV, a spread of 16% of r²SCAN's value."}, "rates": {"about": "Each is log₁₀ of a rate in s⁻¹, as ν exp(−E/kT) with that functional's energy. ν is 4.2 THz, the frequency in a sine-shaped well of the limiting hop's r²SCAN height, length and mass. That leaves out the entropy and the number of equivalent hops, which can add two or more decades, and an error of 0.1 eV is 0.75 decades at 400 °C.", "one interstitial's passages over the highest saddle": {"100 °C": {"r²SCAN": 3.5, "PBEsol": 3.7, "RPBE": 4.9, "optB86b-vdW": 4.3}, "400 °C": {"r²SCAN": 7.6, "PBEsol": 7.7, "RPBE": 8.3, "optB86b-vdW": 8.0}, "800 °C": {"r²SCAN": 9.4, "PBEsol": 9.5, "RPBE": 9.9, "optB86b-vdW": 9.7}}}, "the lowest form, in r²SCAN": {"form": "The guest lies off the sites, 0.82 Å from the nearest. Empty or shared site: Ni (0.8 Å from the guest). An atom of Ni lies off the sites, 1.93 Å from the guest.", "guest's nearest atoms' distances, Å": {"Ni": [1.93, 2.06, 2.31, 2.31, 2.34], "Si": [2.39, 2.39]}, "guest's Bader charge, e": 0.8, "guest's Bader volume, Å³": 2.3, "guest's moment, μB": 0.0, "relaxation volume, Å³": 13.5, "atoms around the guest (x y z from it, Å)": "Ni 0.13 0.00 -1.93; Ni -0.91 0.00 1.85; Ni 0.98 -1.91 0.86; Ni 0.98 1.91 0.86; Ni 2.33 0.00 -0.27; Si -1.37 -1.89 0.51; Si -1.37 1.89 0.51; Si 1.49 0.00 2.04; Ni -2.52 0.00 -0.18; Si 1.25 -1.84 -1.46; Si 1.25 1.84 -1.46; Ni -1.55 -1.80 -1.83; Ni -1.55 1.80 -1.83"}, "the highest saddle, in r²SCAN": {"on a hop in which": "the guest moves 2.02 Å, an atom of Ni moves 1.16 Å and an atom of Ni moves 1.14 Å", "guest's nearest atoms' distances, Å": {"Ni": [1.93, 2.16, 2.23], "Si": [2.09, 2.33, 2.47]}, "guest's Bader charge, e": 0.79, "guest's Bader volume, Å³": 2.4, "guest's moment, μB": 0.0, "relaxation volume, Å³": 13.6, "atoms around the guest (x y z from it, Å)": "Ni -1.81 -0.65 -0.23; Si 2.04 -0.45 -0.06; Ni 0.98 1.52 -1.17; Ni 0.17 1.64 1.50; Si -1.05 -0.36 2.05; Si -1.46 1.37 -1.45; Ni 0.84 -2.18 -1.07; Ni 0.09 -2.25 1.33; Ni -0.31 -0.39 -2.59; Ni 1.49 -0.38 2.24; Ni -2.33 1.47 0.80; Ni 2.63 1.52 0.77; Si -1.45 -2.32 -1.56; Ni 2.23 -0.40 -2.29; Ni -0.88 3.25 -0.29"}, "path": {"about": "Energies here are r²SCAN's with the quicker settings, over form A, which is the lowest with the final ones. These hops can be repeated without end, and each round advances the guest by 3.7 Å along [0 1 0] on average.", "forms": {"A": {"energy, eV": 0.0, "form": "The guest lies off the sites, 0.82 Å from the nearest. Empty or shared site: Ni (0.8 Å from the guest). An atom of Ni lies off the sites, 1.93 Å from the guest."}, "B": {"energy, eV": 0.63, "form": "The guest lies off the sites, 0.8 Å from the nearest. Empty or shared site: Ni (0.8 Å from the guest). An atom of Ni lies off the sites, 1.95 Å from the guest."}}, "hops": [{"from": "A", "to": "B", "in which": "the guest moves 2.02 Å, an atom of Ni moves 1.16 Å and an atom of Ni moves 1.14 Å", "top, eV": 0.69}, {"from": "B", "to": "A", "in which": "the guest moves 2.02 Å, an atom of Ni moves 1.16 Å and an atom of Ni moves 1.14 Å", "top, eV": 0.69}]}, "run_times": ["r²SCAN relaxation of the perfect supercell, in our DFT code (96 atoms): 31 s on 16 vCPUs (AMD EPYC).", "r²SCAN single points at the full cutoff, on the fine mesh with a search for lower electronic states, and on the coarse mesh, in our DFT code, 7 runs (96 to 97 atoms): 29 to 40 s each on one H100.", "single points in PBEsol, RPBE, optB86b-vdW, in our DFT code, 2 runs (96 to 97 atoms): 16 to 43 s each on one H100.", "relaxations of a reference crystal or molecule in each functional, in our DFT code, 8 runs (1 to 12 atoms): 4 to 52 s each on 8 vCPUs (AMD EPYC).", "a search for forms and paths with the learned potential PET-OMat-S 1.0, which only proposes structures (97 atoms): 650 s on 8 vCPUs (Intel Xeon).", "a stretch of the search for the lowest path, which is many r²SCAN relaxations and elastic bands, in our DFT code (97 atoms): 183 s on one H100."]}